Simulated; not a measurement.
{"series": "Core-level shifts of Cd in zinc-blende InP", "what_changes": "its site, its partner and the charge", "about": "These values are gathered from the members' own records, and the series may have further members that aren't given here. A pair of members is compared in the methods that have both. The methods disagree on it if two put it in opposite orders, each by more than any stated margin, and it's otherwise too close to tell if one is within that margin. Signs are counted likewise. A percentage is null where the mean size is within the margin. Agreement between methods doesn't show that they're right.", "quantities": [{"quantity": "its Cd 3d shift, against the line of Cd_In(-1) in the same crystal, in eV", "methods_and_checks": ["Each is a ΔSCF shift in VASP, with a whole core hole, on r²SCAN's structure in a cell of 216 sites, and is positive for a higher binding energy. A small v is a vacancy. This method missed its lab check: r²SCAN's shifts of hosts' atoms were a mean 56% off those measured for the same bonds at surfaces, at interfaces and in films, mostly too large at charged defects and too small at neutral ones, and its shifts of guests were 89% off. That of Si–H in silicon had the wrong sign, and no metal's line was checked. With one k-point, atoms that should be alike beside a deep defect in silicon can differ in their places and shifts, and the most shifted of them is the one given. This host's narrow gap probably gives it the same error."], "members": [{"member": "Cd_In–H_i(0)", "note": "The Cd has 1 H at 2.14 Å and 3 P at 2.48 Å.", "r²SCAN": 0.86, "HSE06": 0.87, "PBEsol": 0.79}, {"member": "Cd_In–N_P(-1)", "note": "The Cd has 1 N at 2.30 Å and 3 P at 2.59 Å.", "r²SCAN": 0.08, "HSE06": 0.09, "PBEsol": 0.04}, {"member": "Cd_In–O_P(0)", "note": "The Cd has 3 P at 2.54 Å and 1 O at 2.69 Å. In r²SCAN an atom of Cd_In–O_P(0) moved 0.46 Å from the start, which was HSE06's shape, so the two functionals may differ on its structure.", "r²SCAN": 0.74, "HSE06": 0.77, "PBEsol": 0.63}, {"member": "Cd_In–P_In(+1)", "note": "The Cd has 4 P at 2.52 to 2.67 Å.", "r²SCAN": 0.61, "HSE06": 0.62, "PBEsol": 0.57}, {"member": "Cd_In–P_In(-1)", "note": "The Cd has 4 P at 2.53 to 2.63 Å.", "r²SCAN": 0.17, "HSE06": 0.18, "PBEsol": 0.15}, {"member": "Cd_In–S_P(0)", "note": "The Cd has 3 P at 2.52 Å and 1 S at 2.70 Å.", "r²SCAN": 0.53, "HSE06": 0.54, "PBEsol": 0.47}, {"member": "Cd_In–Se_P(0)", "note": "The Cd has 3 P at 2.52 Å and 1 Se at 2.77 Å.", "r²SCAN": 0.5, "HSE06": 0.52, "PBEsol": 0.46}, {"member": "Cd_In–Si_In(0)", "note": "The Cd has 4 P at 2.54 to 2.61 Å.", "r²SCAN": 0.32, "HSE06": 0.33, "PBEsol": 0.3}, {"member": "Cd_In–Sn_In(0)", "note": "The Cd has 4 P at 2.54 to 2.58 Å.", "r²SCAN": 0.3, "HSE06": 0.3, "PBEsol": 0.28}, {"member": "Cd_In–v_P(+2)", "note": "The Cd has 3 P at 2.48 Å.", "r²SCAN": 1.29, "HSE06": 1.33, "PBEsol": 1.2}, {"member": "Cd_In–v_P(0)", "note": "The Cd has 3 P at 2.49 Å.", "r²SCAN": 0.8, "HSE06": 0.83, "PBEsol": 0.7}], "agreement": {"margin": 0.1, "all methods": {"on_each_member's_sign": {"agree": 10, "disagree": 0, "too_close_to_tell": 1}, "on_each_pair's_order": {"agree": 46, "disagree": 0, "too_close_to_tell": 9}}, "HSE06 against r²SCAN": {"on_each_member's_sign": {"agree": 10, "disagree": 0, "too_close_to_tell": 1}, "on_each_pair's_order": {"agree": 47, "disagree": 0, "too_close_to_tell": 8}, "mean_difference": 0.0164, "mean_absolute_difference_as_percent_of_the_mean_size": 2.9, "mean_absolute_difference_in_changes_between_members_as_percent_of_their_mean_size": 3.2}, "PBEsol against r²SCAN": {"on_each_member's_sign": {"agree": 10, "disagree": 0, "too_close_to_tell": 1}, "on_each_pair's_order": {"agree": 48, "disagree": 0, "too_close_to_tell": 7}, "mean_difference": -0.0555, "mean_absolute_difference_as_percent_of_the_mean_size": 9.8, "mean_absolute_difference_in_changes_between_members_as_percent_of_their_mean_size": 9.4}}}]}